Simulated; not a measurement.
{"material": "Fm-3m PbSe(111) on R-3c Ga₂O₃(0001)", "family": "junctions of semiconductors and insulators", "design": {"substrate": "Ga2O3 R-3c", "film": "PbSe", "fit": 1}, "method": "One abrupt interface between two stoichiometric slabs in vacuum, at 0 K, with the film strained to the substrate. Indices are on the axes of each space group's standard setting. Each crystal was relaxed beforehand in r²SCAN+rVV10 in VASP. The learned potential PET-MAD ranked its faces and endings, and with D3 chose the arrangement, and but for magnetic metals and some other magnets set the film's thinning and inner displacements and each slab's far face, which DFT holds as they are. r²SCAN+rVV10 in our DFT code (PAW, 480 eV, dipole correction) relaxed up to 6 Å on each side of the interface, and the same atoms of each slab alone, for up to three pairs of endings. The values are those of the pair with the highest work of separation less the cost of its two cuts, which is the potential's less what the bare slabs gain in DFT. Band edges are those of the unstrained bulk crystals in HSE06, plus any spin–orbit shift, lined up by the atoms' potentials in each slab's middle, and followed to the interface along any field there. The spin–orbit shifts of PbSe are HSE06's own, on that build. They're how far the whole zone's edges move, against the mean potential, when the coupling is turned on. The spin–orbit shifts of Ga₂O₃ are from r²SCAN in VASP.", "check_against_measurements": {"summary": "The valence offsets were compared with published measurements on 103 pairs, whatever face was measured, and the conduction offsets on 40, many of them derived from measured gaps. They were 0.91 and 0.93 eV off (root mean square). Half of the valence offsets were within 0.38 eV, but 19 missed by over 1 eV, and the worst by 3.9 eV. Sorted afterwards, those with a face that is said to be made neutral by a partly filled plane, or with a warning of a field, did no better than predicting no change, and those with a gap of over 6 eV were about 1.2 eV off. The work and the dipole are unchecked. About a fifth of the library was added after this comparison: most of its magnets, ordered alloys and semimetals, every crystal of over 24 atoms, and those with Pr, Nd or a noble gas.", "properties": {"valence offset": {"bar": "missed, with a mean error in a change of 0.92 eV, against a bar of 0.35 and 1.76 for predicting no change", "least_change_taken_as_resolved": "0.95 eV"}, "conduction offset": {"bar": "missed, with a mean error in a change of 0.70 eV, against a bar of 0.35 and 1.42 for predicting no change", "least_change_taken_as_resolved": "0.95 eV"}}}, "known_limit": "Our DFT code often warns that a k-mesh, which is shifted off Γ, lacks the crystal's symmetry. For 107 bulk crystals with that warning, the HSE06 gaps were within 0.1 eV of VASP's. Its effect on the slabs is untested.", "warnings": ["Nothing tests how far the two crystals would react in time, or whether this interface could be grown. Other faces, endings or oxygen contents can give very different values."], "caution": "Some of these results are doubtful; see the notes after them.", "substrate": {"formula": "Ga2O3", "space_group": "R-3c", "lattice_lengths_A": [4.985, 4.985, 13.421], "face": "(0001)", "cells_in_the_ending": 1, "outer_planes_before_relaxing": "Ga, O₃ at 0.8 Å, Ga at 1.6 Å, Ga at 2.2 Å", "on_the_relaxed_bare_face": "each element's outermost atom lies at a depth of 0.0 Å for Ga and 0.1 Å for O", "hse06_gap_eV": 4.63, "r2scan_rvv10_gap_without_spin_orbit_coupling_eV": 3.53, "spin_orbit_coupling_included": true, "bare_ionisation_energy_eV": 7.95, "bare_electron_affinity_eV": 3.31}, "film": {"formula": "PbSe", "space_group": "Fm-3m", "lattice_lengths_A": [6.145, 6.145, 6.145], "face": "(111)", "cells_in_the_ending": 2, "outer_planes_before_relaxing": "Pb, Se₂ at 1.8 Å", "on_the_relaxed_bare_face": "each element's outermost atom lies at a depth of 0.0 Å for Pb and 1.3 Å for Se", "note": "The lattice lengths are the unstrained crystal's, and the bare levels the strained film's.", "hse06_gap_eV": 0.15, "r2scan_rvv10_gap_without_spin_orbit_coupling_eV": 0.57, "spin_orbit_coupling_included": true, "bare_ionisation_energy_eV": 4.06, "bare_electron_affinity_eV": 3.91}, "fit": "4 cells of PbSe(111) on 3 of Ga₂O₃(0001), with [01-1] along [10-10], in 64.6 Å² and 176 atoms; the film is strained by −0.6% and −0.6% in the plane and +0.9% along its normal", "values": {"valence_offset_eV": 3.56, "conduction_offset_eV": -0.92, "work_of_separation_J_per_m2": 0.82, "shortest_distance_across_A": 2.41, "interface_dipole_eV": -0.33, "alignment": "straddling (type I), with the lower conduction edge in PbSe and the higher valence edge in PbSe"}, "standard_errors": {}, "definitions": {"valence_offset_eV": "The film's valence edge less the substrate's.", "conduction_offset_eV": "The film's conduction edge less the substrate's.", "work_of_separation_J_per_m2": "The energy to part the interface into two relaxed slabs, with the film still strained.", "shortest_distance_across_A": "The shortest distance between an atom of the substrate and one of the film.", "interface_dipole_eV": "How far joining raises the film's levels against the substrate's, from where a common vacuum level puts them."}, "search": ["the learned potential PET-MAD, with D3's dispersion, relaxed 32 placings, and has a work of separation of 0.90 J/m² for this one", "Ga₂O₃ ends, before relaxing and in one cell of its face, in Ga, O₃ at 0.8 Å, Ga at 1.6 Å, Ga at 2.2 Å", "PbSe(111) is made neutral by a partly filled outer plane, and ends, before relaxing and in 2 cells of its face, in Pb, Se₂ at 1.8 Å"], "other_endings": [], "bonding": "shortest distance across 2.41 Å (Se–Ga, the film's atom first); contacts within 1.17 times their covalent radii and 0.7 Å of both atoms' shortest: Se–Ga 3.1 per nm² at 2.41 Å, Pb–O 1.5 per nm² at 2.45 Å", "structure": {"cell_A": [[0.0, 8.635, 0.0], [-7.478, -4.318, 0.0], [0.0, 0.0, 56.0]], "symbols": "Ga O O O Ga Ga O O O Ga Ga O O O Ga Ga O O O Ga Ga O O O Ga Ga O O O Ga Ga O O O Ga Ga O O O Ga Ga O O O Ga Ga O O O Ga Ga O O O Ga Ga O O O Ga Ga O O O Ga Ga O O O Ga Ga O O O Ga Ga O O O Ga Ga O O O Ga Ga O O O Ga Ga O O O Ga Ga O O O Ga Ga O O O Ga Ga O O O Ga Ga O O O Ga Ga O O O Ga Pb Se Se Pb Pb Se Se Pb Pb Se Se Pb Pb Se Se Pb Pb Se Se Pb Pb Se Se Pb Pb Se Se Pb Pb Se Se Pb Pb Se Se Pb Pb Se Se Pb Pb Se Se Pb Pb Se Se Pb Pb Se Se Pb Pb Se Se Pb", "substrate_atoms": 120, "positions_from_the_learned_potential_A": [[-4.99, 2.88, 6.85], [-3.22, 2.94, 6.98], [-5.92, 4.38, 6.99], [-0.83, 1.32, 6.99], [-2.49, 1.44, 7.87], [-2.49, 4.32, 8.23], [-1.73, 2.78, 9.22], [-4.03, 1.43, 9.23], [-1.72, 0.11, 9.22], [-4.99, 2.88, 10.08], [-2.49, 1.44, 10.64], [-5.74, 1.57, 11.47], [-3.47, 2.88, 11.47], [-5.74, 4.19, 11.47], [-2.49, 4.32, 12.3], [-4.99, 2.88, 12.89], [-4.23, 1.31, 13.71], [-4.01, 4.32, 13.71], [-1.74, 3.01, 13.71], [-2.49, 1.44, 14.54], [-2.49, 4.32, 15.12], [-3.25, 0.13, 15.95], [-0.98, 1.44, 15.95], [-3.25, 2.75, 15.95], [-4.99, 2.88, 16.77], [-2.49, 1.44, 17.36], [-4.2, 4.18, 18.19], [-6.51, 2.91, 18.19], [-4.25, 1.54, 18.2], [-2.47, 4.36, 19.04], [-4.99, 2.89, 19.44], [-3.35, 2.95, 20.55], [-5.88, 4.3, 20.5], [-0.78, 1.33, 20.44], [-2.49, 1.4, 21.39], [-2.48, 4.36, 21.86], [-1.73, 2.82, 22.72], [-4.06, 1.39, 22.69], [-1.73, 0.14, 22.75], [-5.04, 2.82, 22.04], [-0.0, 2.88, 6.85], [-5.71, -1.38, 6.98], [-0.94, 4.38, 6.99], [-3.32, 5.63, 6.99], [-4.99, 5.76, 7.87], [-4.99, 0.0, 8.23], [-4.22, -1.54, 9.22], [-6.53, -2.88, 9.23], [-4.21, 4.42, 9.22], [-0.0, 2.88, 10.08], [-4.99, -2.88, 10.64], [-0.76, 1.57, 11.47], [-5.97, -1.44, 11.47], [-0.76, 4.19, 11.47], [-4.99, -0.0, 12.3], [-0.0, 2.88, 12.89], [-6.72, -3.01, 13.71], [-6.5, -0.0, 13.71], [-4.23, -1.31, 13.71], [-4.99, 5.76, 14.54], [-4.99, -0.0, 15.12], [-5.74, 4.45, 15.95], [-3.47, 5.76, 15.95], [-5.74, -1.57, 15.95], [-0.0, 2.88, 16.77], [-4.99, 5.76, 17.36], [-6.71, -0.1, 18.24], [-1.53, 2.89, 18.23], [-6.72, -2.74, 18.22], [-4.95, -0.06, 19.0], [-0.01, 2.92, 19.63], [-5.74, -1.29, 20.43], [-0.99, 4.34, 20.49], [-3.27, 5.62, 20.44], [-4.97, -2.85, 21.42], [-5.0, -0.06, 21.85], [-4.24, -1.55, 22.68], [-6.57, -2.89, 22.66], [-4.21, 4.35, 22.69], [-7.44, -1.38, 23.31], [-2.49, 7.2, 6.85], [-0.73, 7.26, 6.98], [-3.43, 0.06, 6.99], [-5.82, 1.32, 6.99], [-0.0, 5.76, 7.87], [-0.0, 0.0, 8.23], [-6.71, 2.78, 9.22], [-1.54, 5.75, 9.23], [-6.7, 0.11, 9.22], [-2.49, -1.44, 10.08], [-0.0, 5.76, 10.64], [-3.25, 5.89, 11.47], [-0.98, 7.2, 11.47], [-3.25, -0.13, 11.47], [-0.0, 8.64, 12.3], [-2.49, 7.2, 12.89], [-1.74, 5.63, 13.71], [-1.51, -0.0, 13.71], [-6.72, 3.01, 13.71], [-0.0, 5.76, 14.54], [-0.0, 8.64, 15.12], [-0.76, 4.45, 15.95], [-5.97, 1.44, 15.95], [-0.76, 7.07, 15.95], [-2.49, 7.2, 16.77], [-0.0, 5.76, 17.36], [-1.75, -0.12, 18.21], [-3.99, -1.47, 18.19], [-1.72, 5.9, 18.21], [-0.03, 0.02, 19.02], [-2.48, 7.19, 19.63], [-0.76, 7.32, 20.48], [-3.48, 0.01, 20.43], [-5.75, 1.52, 20.64], [-0.08, 5.78, 21.58], [-0.08, 0.04, 21.8], [-6.74, 2.93, 22.76], [-1.61, 5.75, 22.78], [-6.66, 0.13, 22.7], [-2.54, -1.42, 23.37], [-0.74, 0.16, 49.15], [-7.07, -2.17, 47.63], [-6.99, 2.28, 47.78], [-2.05, 6.53, 45.81], [-5.77, 4.41, 45.95], [-0.84, -0.01, 44.04], [-4.52, -2.07, 44.12], [-7.04, -2.12, 42.29], [-7.04, 2.2, 42.29], [-2.06, 6.52, 40.5], [-5.8, 4.36, 40.5], [-0.81, 0.04, 38.71], [-4.55, -2.12, 38.71], [-7.04, -2.12, 36.92], [-7.04, 2.2, 36.92], [-2.06, 6.52, 35.13], [-5.8, 4.36, 35.13], [-0.81, 0.04, 33.34], [-4.55, -2.12, 33.34], [-7.04, -2.12, 31.56], [-7.04, 2.2, 31.56], [-2.11, 6.56, 29.64], [-5.77, 4.31, 29.74], [-0.84, -0.22, 27.65], [-4.52, -2.14, 27.94], [-7.42, -1.91, 25.69], [-6.86, 2.11, 26.32], [-5.79, 4.47, 24.65], [-4.48, 2.32, 49.15], [-3.33, 4.31, 47.63], [-3.25, 0.12, 47.78], [-5.79, 0.05, 45.81], [-2.03, 2.25, 45.95], [-4.58, 2.15, 44.04], [-0.78, 4.4, 44.12], [-3.3, 4.36, 42.29], [-3.3, 0.04, 42.29], [-5.8, 0.04, 40.5], [-2.06, 2.2, 40.5], [-4.55, 2.2, 38.71], [-0.81, 4.36, 38.71], [-3.3, 4.36, 36.92], [-3.3, 0.04, 36.92], [-5.8, 0.04, 35.13], [-2.06, 2.2, 35.13], [-4.55, 2.2, 33.34], [-0.81, 4.36, 33.34], [-3.3, 4.36, 31.56], [-3.3, 0.04, 31.56], [-5.84, 0.04, 29.95], [-2.01, 2.22, 29.94], [-4.6, 2.24, 28.1], [-0.79, 4.37, 27.89], [-3.37, 4.36, 26.5], [-2.96, -0.83, 25.7], [-2.82, 1.88, 24.68]], "relaxed_positions_A": [[-4.99, 2.88, 6.85], [-3.22, 2.94, 6.98], [-5.92, 4.38, 6.99], [-0.83, 1.32, 6.99], [-2.49, 1.44, 7.87], [-2.49, 4.32, 8.23], [-1.73, 2.78, 9.22], [-4.03, 1.43, 9.23], [-1.72, 0.11, 9.22], [-4.99, 2.88, 10.08], [-2.49, 1.44, 10.64], [-5.74, 1.57, 11.47], [-3.47, 2.88, 11.47], [-5.74, 4.19, 11.47], [-2.49, 4.32, 12.3], [-4.99, 2.88, 12.89], [-4.23, 1.31, 13.71], [-4.01, 4.32, 13.71], [-1.74, 3.01, 13.71], [-2.49, 1.44, 14.54], [-2.49, 4.32, 15.12], [-3.25, 0.13, 15.95], [-0.98, 1.44, 15.95], [-3.25, 2.75, 15.95], [-4.99, 2.88, 16.77], [-2.49, 1.44, 17.36], [-4.2, 4.18, 18.16], [-6.51, 2.91, 18.17], [-4.25, 1.55, 18.18], [-2.47, 4.35, 19.04], [-4.99, 2.89, 19.44], [-3.33, 2.95, 20.49], [-5.89, 4.3, 20.46], [-0.79, 1.32, 20.41], [-2.49, 1.4, 21.39], [-2.48, 4.35, 21.85], [-1.72, 2.81, 22.67], [-4.05, 1.38, 22.66], [-1.73, 0.13, 22.69], [-5.05, 2.81, 22.07], [-0.0, 2.88, 6.85], [-5.71, -1.38, 6.98], [-0.94, 4.38, 6.99], [-3.32, 5.63, 6.99], [-4.99, 5.76, 7.87], [-4.99, 0.0, 8.23], [-4.22, -1.54, 9.22], [-6.53, -2.88, 9.23], [-4.21, 4.42, 9.22], [-0.0, 2.88, 10.08], [-4.99, -2.88, 10.64], [-0.76, 1.57, 11.47], [-5.97, -1.44, 11.47], [-0.76, 4.19, 11.47], [-4.99, 0.0, 12.3], [0.0, 2.88, 12.89], [-6.72, -3.01, 13.71], [-6.5, 0.0, 13.71], [-4.23, -1.31, 13.71], [-4.99, 5.76, 14.54], [-4.99, 0.0, 15.12], [-5.74, 4.45, 15.95], [-3.47, 5.76, 15.95], [-5.74, -1.57, 15.95], [0.0, 2.88, 16.77], [-4.99, 5.76, 17.36], [-6.71, -0.1, 18.22], [-1.52, 2.89, 18.2], [-6.72, -2.75, 18.19], [-4.95, -0.06, 19.0], [-0.01, 2.91, 19.63], [-5.74, -1.29, 20.4], [-0.99, 4.35, 20.46], [-3.28, 5.62, 20.41], [-4.97, -2.86, 21.43], [-4.99, -0.07, 21.84], [-4.22, -1.55, 22.64], [-6.57, -2.89, 22.61], [-4.21, 4.35, 22.63], [-7.43, -1.4, 23.31], [-2.49, 7.2, 6.85], [-0.73, 7.26, 6.98], [-3.43, 0.06, 6.99], [-5.82, 1.32, 6.99], [-0.0, 5.76, 7.87], [-0.0, 0.0, 8.23], [-6.71, 2.78, 9.22], [-1.54, 5.75, 9.23], [-6.7, 0.11, 9.22], [-2.49, -1.44, 10.08], [-0.0, 5.76, 10.64], [-3.25, 5.89, 11.47], [-0.98, 7.2, 11.47], [-3.25, -0.13, 11.47], [0.0, 8.64, 12.3], [-2.49, 7.2, 12.89], [-1.74, 5.63, 13.71], [-1.51, 0.0, 13.71], [-6.72, 3.01, 13.71], [0.0, 5.76, 14.54], [0.0, 8.64, 15.12], [-0.76, 4.45, 15.95], [-5.97, 1.44, 15.95], [-0.76, 7.07, 15.95], [-2.49, 7.2, 16.77], [0.0, 5.76, 17.36], [-1.74, -0.13, 18.18], [-3.99, -1.46, 18.16], [-1.73, 5.9, 18.18], [-0.03, 0.01, 19.02], [-2.49, 7.19, 19.64], [-0.76, 7.32, 20.44], [-3.48, 0.02, 20.39], [-5.75, 1.51, 20.6], [-0.08, 5.78, 21.57], [-0.09, 0.03, 21.8], [-6.76, 2.9, 22.71], [-1.63, 5.76, 22.73], [-6.67, 0.11, 22.65], [-2.54, -1.42, 23.39], [-0.76, 0.16, 49.18], [-7.09, -2.17, 47.67], [-7.01, 2.29, 47.81], [-2.07, 6.54, 45.85], [-5.79, 4.41, 45.99], [-0.86, -0.0, 44.07], [-4.54, -2.07, 44.15], [-7.06, -2.11, 42.32], [-7.06, 2.2, 42.32], [-2.08, 6.52, 40.53], [-5.82, 4.36, 40.53], [-0.83, 0.04, 38.75], [-4.57, -2.11, 38.75], [-7.06, -2.11, 36.96], [-7.06, 2.2, 36.96], [-2.08, 6.52, 35.17], [-5.82, 4.36, 35.17], [-0.83, 0.04, 33.38], [-4.57, -2.11, 33.38], [-7.06, -2.11, 31.59], [-7.06, 2.2, 31.59], [-2.13, 6.56, 29.63], [-5.81, 4.33, 29.69], [-0.87, -0.21, 27.72], [-4.56, -2.14, 28.0], [-7.43, -1.91, 25.67], [-6.91, 2.14, 26.31], [-5.81, 4.44, 24.77], [-4.5, 2.32, 49.18], [-3.35, 4.31, 47.67], [-3.27, 0.13, 47.81], [-5.81, 0.06, 45.85], [-2.05, 2.25, 45.99], [-4.6, 2.16, 44.07], [-0.8, 4.41, 44.15], [-3.33, 4.36, 42.32], [-3.33, 0.04, 42.32], [-5.82, 0.04, 40.53], [-2.08, 2.2, 40.53], [-4.57, 2.2, 38.75], [-0.83, 4.36, 38.75], [-3.33, 4.36, 36.96], [-3.33, 0.04, 36.96], [-5.82, 0.04, 35.17], [-2.08, 2.2, 35.17], [-4.57, 2.2, 33.38], [-0.83, 4.36, 33.38], [-3.33, 4.36, 31.59], [-3.33, 0.04, 31.59], [-5.86, 0.05, 29.93], [-2.03, 2.25, 29.91], [-4.62, 2.24, 28.11], [-0.83, 4.36, 27.98], [-3.37, 4.39, 26.47], [-2.99, -0.8, 25.67], [-2.83, 1.9, 24.72]], "largest_force_eV_per_A": 0.063}, "notes_on_the_results": {"warnings": ["PbSe's bare levels, and so the dipole, are those of its partly filled plane, and may be far from a real surface's. So may the line-up, where the crystals hardly bond.", "Spin–orbit coupling may close or invert PbSe's gap, so its edges may be out by a few tenths of an eV.", "The joined cell has rearranged, moving an atom of Ga in Ga₂O₃ by 1.4 Å, and another search could end elsewhere.", "The comparison with measurements had no search of the whole zone, and took every spin–orbit shift from r²SCAN, so it doesn't test how the edges of PbSe are found here."]}, "run_times": ["structure search with the learned potential PET-MAD and D3 (176 atoms): 540 s on 16 vCPUs (AMD EPYC).", "r²SCAN+rVV10 potentials and edges of a bulk crystal in our DFT code, 2 runs (2 to 10 atoms): 4 to 5 s each on 16 vCPUs (AMD EPYC).", "HSE06 band edges of a bulk crystal in our DFT code, 2 runs (2 to 10 atoms): 6 to 7 s each on 16 vCPUs (AMD EPYC).", "r²SCAN+rVV10 relaxation of a slab in our DFT code, 3 runs (56 to 176 atoms): 47 to 515 s each on 16 vCPUs (AMD EPYC).", "r²SCAN+rVV10 single point of a slab in our DFT code (176 atoms): 416 s on 60 vCPUs (Intel Xeon).", "r²SCAN+rVV10 single point of a slab in our DFT code, 2 runs (56 to 120 atoms): 85 to 137 s each on 16 vCPUs (AMD EPYC, Intel Xeon).", "HSE06 band edges of Ga₂O₃, at listed points and over the zone, in our DFT code (10 atoms): 16 s on 16 vCPUs (Intel Xeon).", "HSE06 band edges of PbSe, at listed points and over the zone, in our DFT code (2 atoms): 9 s on 16 vCPUs (Intel Xeon).", "HSE06 band edges of PbSe over the zone, without and with spin–orbit coupling, each started from r²SCAN, in our DFT code (2 atoms): 41 s on 16 vCPUs (Intel Xeon)."]}